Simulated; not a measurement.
{"material": "Pnma Ni₂Si(101) on I4/mmm Ba₄As₂O(110)", "family": "metals on semiconductors and insulators", "design": {"substrate": "Ba4As2O", "film": "Ni2Si", "fit": 1}, "method": "One abrupt interface between two stoichiometric slabs in vacuum, at 0 K, with the film strained to the substrate. Indices are on the axes of each space group's standard setting. Each crystal was relaxed beforehand in r²SCAN+rVV10 in VASP. The learned potential PET-MAD ranked its faces and endings, and with D3 chose the arrangement, and but for magnetic metals and some other magnets set the film's thinning and inner displacements and each slab's far face, which DFT holds as they are. r²SCAN+rVV10 in our DFT code (PAW, 480 eV, dipole correction) relaxed up to 6 Å on each side of the interface, and the same atoms of each slab alone, for up to three pairs of endings. The values are those of the pair with the highest work of separation less the cost of its two cuts, which is the potential's less what the bare slabs gain in DFT. Band edges are those of the unstrained bulk crystals in HSE06, plus any spin–orbit shift from r²SCAN in VASP, lined up by the atoms' potentials in each slab's middle, and followed to the interface along any field there.", "check_against_measurements": {"summary": "The barriers were compared with published measurements on 249 pairs, whatever face was measured and with a pair's two barriers related by its measured gap, and were 0.45 eV off for electrons and 0.53 for holes (root mean square), with the largest misses on wide gaps. Their differences between two substrates under one metal beat predicting none, though for electrons only narrowly without the gaps of over 5 eV, but those between two metals on one substrate didn't: they were 0.44 eV off against 0.38, though 70% of those measured at 0.2 eV or more had the right sign. The works were compared with those of 62 pairs, mostly from liquid drops on ceramics or glass and then raised by 28% (the median by which the solid metals' calculated surface energies exceed their liquids' measured surface tensions), and were 0.76 J/m² too high on average, most of all on nitrides, SiC and diamond, and their differences were worse than predicting none (1.04 against 0.54 J/m²). The dipole is unchecked. Where two metals' barriers were calculated to differ by 0.65 eV or more, the measured difference was typically a third of that, so a ranking of metals is the calculation's, and may not hold in real contacts. The 25 electron barriers that were calculated at 0.6 eV or less, with 1.5 eV or more for holes, were 0.5 eV too low on average. About a fifth of the library was added after this comparison: most of its magnets, ordered alloys and semimetals, every crystal of over 24 atoms, and those with Pr, Nd or a noble gas. Eleven electron barriers with those metals, seven of them Cr's, were then 0.77 eV off, or 0.43 without Cr on BN, which was 2.2 eV too low. Three more were stopped unfinished.", "properties": {"electron barrier": {"bar": "missed, with an error in a change of substrate of 0.63 eV, against a bar of 0.40 and 1.31 for predicting no change", "least_change_taken_as_resolved": "0.65 eV"}, "hole barrier": {"bar": "missed, with an error in a change of substrate of 0.80 eV, against a bar of 0.40 and 1.71 for predicting no change", "least_change_taken_as_resolved": "0.8 eV"}}, "failed": {"a barrier's change between two metals on one substrate": "an error of 0.44 eV, against a bar of 0.40 and 0.38 for predicting no change", "work of separation": "an error in a change of 1.04 J/m², against a bar of 0.45 and 0.54 for predicting no change"}}, "known_limit": "Against measurements of liquid metals on crystals with a gap, this method's works of separation did worse than predicting no change. They are those of ideal, clean faces, and can be many times the measured ones, above all on diamond, SiC and nitrides. Our DFT code often warns that a k-mesh, which is shifted off Γ, lacks the crystal's symmetry. For 107 bulk crystals with that warning, the HSE06 gaps were within 0.1 eV of VASP's. Its effect on the slabs is untested.", "warnings": ["Nothing tests how far the two crystals would react in time, or whether this interface could be grown. Other faces, endings or oxygen contents can give very different values."], "caution": "Some of these results are doubtful; see the notes after them.", "substrate": {"formula": "Ba4As2O", "space_group": "I4/mmm", "lattice_lengths_A": [5.136, 5.136, 17.242], "face": "(110)", "cells_in_the_ending": 1, "outer_planes_before_relaxing": "Ba, Ba₂As₂O at 1.8 Å (the cut goes through a plane of Ba₂, and leaves it partly filled, with Ba)", "on_the_relaxed_bare_face": "each element's outermost atom lies at a depth of 0.0 Å for Ba, 1.4 Å for O and 1.8 Å for As", "hse06_gap_eV": 1.13, "r2scan_rvv10_gap_without_spin_orbit_coupling_eV": 0.94, "spin_orbit_coupling_included": true, "bare_ionisation_energy_eV": 2.25, "bare_electron_affinity_eV": 1.11}, "film": {"formula": "Ni2Si", "space_group": "Pnma", "lattice_lengths_A": [4.913, 3.698, 6.996], "face": "(101)", "cells_in_the_ending": 1, "outer_planes_before_relaxing": "NiSi, Ni₂ at 0.5 Å, NiSi at 1.0 Å, NiSi at 2.1 Å", "on_the_relaxed_bare_face": "each element's outermost atom lies at a depth of 0.0 Å for Ni and 0.1 Å for Si", "note": "The lattice lengths are the unstrained crystal's, and the bare levels the strained film's.", "bare_work_function_eV": 4.97}, "fit": "2 cells of Ni₂Si(101) on 1 of Ba₄As₂O(110), with [010] along [1-10], in 62.6 Å² and 121 atoms; the film is strained by +0.9% and −1.8% in the plane and +0.4% along its normal", "values": {"electron_barrier_eV": 0.67, "hole_barrier_eV": 0.46, "work_of_separation_J_per_m2": 1.28, "shortest_distance_across_A": 2.33, "interface_dipole_eV": 3.19}, "standard_errors": {}, "definitions": {"electron_barrier_eV": "The substrate's conduction edge less the Fermi level.", "hole_barrier_eV": "The Fermi level less the substrate's valence edge.", "work_of_separation_J_per_m2": "The energy to part the interface into two relaxed slabs, with the film still strained.", "shortest_distance_across_A": "The shortest distance between an atom of the substrate and one of the film.", "interface_dipole_eV": "How far joining raises the film's levels against the substrate's, from where a common vacuum level puts them."}, "search": ["the learned potential PET-MAD, with D3's dispersion, relaxed 30 placings of 3 pairs of endings, and has a work of separation of 1.37 J/m² for this one", "Ba₄As₂O ends, before relaxing and in one cell of its face, in Ba, Ba₂As₂O at 1.8 Å (the cut goes through a plane of Ba₂, and leaves it partly filled, with Ba)", "Ni₂Si ends, before relaxing and in one cell of its face, in NiSi, Ni₂ at 0.5 Å, NiSi at 1.0 Å, NiSi at 2.1 Å"], "other_endings": ["in the same DFT with Ni₂Si ending in NiSi, Ni₂Si at 0.7 Å, Ni at 1.2 Å, NiSi at 2.2 Å, which ranks 0.11 J/m² behind: electron barrier 0.88 eV, hole barrier 0.25 eV, dipole +3.01 eV and work of separation 1.12 J/m², with a bare work function of 5.01 eV for Ni₂Si and Si–As nearest across (its joined cell's furthest atom, of As, moved 1.08 Å)", "in the same DFT with Ni₂Si ending in Ni₂Si, NiSi at 0.8 Å, NiSi at 1.8 Å, Ni₂Si at 2.4 Å, which ranks 0.30 J/m² behind: electron barrier 0.09 eV, hole barrier 1.04 eV, dipole +3.58 eV and work of separation 1.15 J/m², with a bare work function of 4.79 eV for Ni₂Si and Ni–As nearest across (its joined cell's furthest atom, of As, moved 1.35 Å; less sure, for charge in r²SCAN's own bands and a rearranged joined cell)"], "bonding": "shortest distance across 2.33 Å (Ni–As, the film's atom first); contacts within 1.17 times their covalent radii and 0.7 Å of both atoms' shortest: Ni–As 6.4 per nm² at 2.33–2.57 Å, Ni–Ba 9.6 per nm² at 3.08–3.49 Å, Si–Ba 4.8 per nm² at 3.19–3.53 Å", "structure": {"cell_A": [[7.264, 0.0, 0.0], [-3.632, 8.621, 0.0], [0.0, 0.0, 51.2]], "symbols": "Ba Ba Ba As As O Ba Ba Ba Ba As As O Ba Ba Ba Ba As As O Ba Ba Ba Ba As As O Ba Ba Ba Ba As As O Ba Ba Ba Ba As As O Ba Ba Ba Ba As As O Ba Ni Si Ni Ni Ni Si Si Ni Ni Ni Si Ni Ni Si Ni Ni Ni Si Si Ni Ni Ni Si Ni Ni Si Ni Ni Ni Si Si Ni Ni Ni Si Ni Ni Si Ni Ni Ni Si Si Ni Ni Ni Si Ni Ni Si Ni Ni Ni Si Si Ni Ni Ni Si Ni Ni Si Ni Ni Ni Si Si Ni Ni Ni Si Ni", "substrate_atoms": 49, "positions_from_the_learned_potential_A": [[1.39, 8.48, 6.83], [0.07, 3.03, 8.64], [3.74, 5.65, 8.58], [0.13, 6.15, 8.63], [3.86, 2.34, 8.62], [3.34, 8.26, 8.23], [-1.67, 8.59, 9.84], [1.99, 8.6, 10.38], [3.59, 3.02, 12.02], [-0.05, 5.65, 12.05], [3.69, 6.25, 12.05], [0.09, 2.34, 11.99], [-0.05, 8.45, 11.93], [5.45, 0.0, 13.78], [1.82, 0.0, 13.78], [-0.0, 3.02, 15.6], [3.63, 5.6, 15.6], [0.0, 6.28, 15.6], [3.63, 2.34, 15.6], [0.0, 0.0, 15.6], [1.82, 0.0, 17.42], [5.45, 0.0, 17.42], [3.63, 3.02, 19.23], [-0.0, 5.6, 19.23], [3.63, 6.28, 19.23], [0.0, 2.34, 19.23], [3.63, 0.0, 19.23], [5.45, 0.0, 21.05], [1.82, 0.0, 21.05], [-0.0, 3.02, 22.86], [3.63, 5.6, 22.86], [0.0, 6.28, 22.86], [3.63, 2.34, 22.86], [0.0, 0.0, 22.86], [1.82, 0.0, 24.68], [5.45, 0.0, 24.68], [3.42, 3.2, 26.55], [-0.06, 5.64, 26.21], [3.63, 6.35, 26.42], [0.11, 2.38, 26.25], [-0.05, 8.19, 26.63], [5.68, 0.39, 28.03], [-1.76, 8.29, 28.64], [0.5, 2.63, 30.77], [3.77, 5.17, 31.12], [-0.34, 5.75, 32.09], [3.59, 2.33, 29.68], [7.12, 0.33, 30.07], [5.04, 0.15, 31.58], [1.36, 1.08, 44.37], [3.18, 5.84, 44.16], [4.99, 4.58, 44.0], [-0.45, 2.71, 44.08], [-2.27, 7.14, 43.73], [6.81, 0.07, 43.62], [1.36, 2.67, 42.73], [3.18, 4.36, 42.27], [1.36, 0.33, 42.0], [3.18, 7.07, 41.94], [-2.27, 5.69, 41.82], [-0.45, 2.0, 41.44], [4.99, 3.69, 40.62], [6.81, 0.04, 40.28], [-2.27, 7.28, 40.11], [3.18, 5.37, 40.04], [1.36, 1.31, 39.68], [3.18, 3.05, 39.41], [-2.27, 5.47, 38.67], [3.16, 7.2, 38.38], [4.98, 3.16, 38.01], [-0.46, 1.25, 37.97], [-2.27, 8.46, 37.81], [3.17, 4.84, 37.43], [-2.28, 6.47, 36.61], [3.18, 2.84, 36.27], [1.36, 1.47, 36.15], [3.26, 8.22, 36.11], [5.02, 4.14, 35.75], [3.2, 5.8, 35.3], [-2.27, 8.61, 34.36], [-0.57, 1.35, 34.27], [-2.25, 5.68, 33.85], [3.12, 3.91, 34.03], [1.35, 2.56, 34.05], [3.25, 7.43, 33.75], [4.99, 1.08, 44.37], [-0.46, 5.84, 44.16], [1.36, 4.58, 44.0], [3.18, 2.71, 44.08], [1.36, 7.14, 43.73], [3.18, 0.07, 43.62], [4.99, 2.67, 42.73], [-0.46, 4.36, 42.27], [4.99, 0.33, 42.0], [-0.46, 7.07, 41.94], [1.36, 5.69, 41.82], [3.18, 2.0, 41.44], [1.36, 3.69, 40.62], [3.18, 0.04, 40.28], [1.36, 7.28, 40.11], [-0.46, 5.37, 40.04], [4.99, 1.31, 39.68], [-0.46, 3.05, 39.41], [1.36, 5.48, 38.65], [-0.44, 7.2, 38.37], [1.37, 3.17, 38.02], [3.18, 1.24, 37.96], [1.36, 8.48, 37.75], [-0.45, 4.82, 37.46], [1.38, 6.52, 36.56], [-0.45, 2.83, 36.25], [5.0, 1.47, 36.11], [-0.54, 8.17, 36.07], [1.33, 4.16, 35.76], [-0.46, 5.8, 35.36], [1.36, 8.19, 34.72], [3.28, 1.35, 34.33], [1.36, 5.83, 33.86], [-0.39, 3.96, 33.83], [4.99, 2.8, 33.83], [-0.53, 7.44, 33.69]], "relaxed_positions_A": [[1.39, 8.48, 6.83], [0.07, 3.03, 8.64], [3.74, 5.65, 8.58], [0.13, 6.15, 8.63], [3.86, 2.34, 8.62], [3.34, 8.26, 8.23], [-1.67, 8.59, 9.84], [1.99, 8.6, 10.38], [3.59, 3.02, 12.02], [-0.05, 5.65, 12.05], [3.69, 6.25, 12.05], [0.09, 2.34, 11.99], [-0.05, 8.45, 11.93], [5.45, 0.0, 13.78], [1.82, 0.0, 13.78], [0.0, 3.02, 15.6], [3.63, 5.6, 15.6], [0.0, 6.28, 15.6], [3.63, 2.34, 15.6], [0.0, 0.0, 15.6], [1.82, 0.0, 17.42], [5.45, 0.0, 17.42], [3.63, 3.02, 19.23], [0.0, 5.6, 19.23], [3.63, 6.28, 19.23], [0.0, 2.34, 19.23], [3.63, 0.0, 19.23], [5.45, 0.0, 21.05], [1.82, 0.0, 21.05], [0.0, 3.02, 22.86], [3.63, 5.6, 22.86], [0.0, 6.28, 22.86], [3.63, 2.34, 22.86], [0.0, 0.0, 22.86], [1.82, 0.0, 24.68], [5.45, 0.0, 24.68], [3.43, 3.19, 26.52], [-0.08, 5.62, 26.21], [3.62, 6.35, 26.38], [0.11, 2.33, 26.34], [-0.08, 8.16, 26.61], [5.61, 0.3, 28.04], [-1.81, 8.34, 28.59], [0.38, 2.66, 30.58], [3.7, 5.23, 31.1], [-0.33, 5.75, 32.1], [3.58, 2.38, 29.66], [7.04, 0.29, 30.08], [4.96, 0.21, 31.6], [1.37, 1.03, 44.43], [3.19, 5.79, 44.21], [5.0, 4.53, 44.05], [-0.44, 2.66, 44.13], [-2.26, 7.09, 43.79], [6.82, 0.02, 43.68], [1.37, 2.62, 42.79], [3.19, 4.3, 42.33], [1.38, 0.28, 42.06], [3.19, 7.02, 42.0], [-2.26, 5.64, 41.88], [-0.44, 1.95, 41.5], [5.01, 3.64, 40.67], [6.82, -0.01, 40.34], [-2.26, 7.23, 40.17], [3.19, 5.32, 40.1], [1.37, 1.26, 39.74], [3.19, 3.0, 39.47], [-2.26, 5.49, 38.68], [3.18, 7.22, 38.43], [5.0, 3.18, 38.09], [-0.45, 1.22, 38.01], [-2.25, 8.46, 37.76], [3.18, 4.85, 37.45], [-2.26, 6.46, 36.61], [3.2, 2.85, 36.34], [1.38, 1.5, 36.15], [3.28, 8.2, 36.11], [5.05, 4.09, 35.77], [3.23, 5.8, 35.29], [-2.24, 8.64, 34.38], [-0.57, 1.41, 34.32], [-2.22, 5.63, 33.84], [3.11, 3.9, 34.04], [1.38, 2.54, 33.97], [3.3, 7.45, 33.76], [5.01, 1.03, 44.43], [-0.44, 5.79, 44.21], [1.37, 4.53, 44.05], [3.19, 2.66, 44.13], [1.37, 7.09, 43.79], [3.19, 0.02, 43.68], [5.01, 2.62, 42.79], [-0.44, 4.3, 42.33], [5.01, 0.28, 42.06], [-0.44, 7.02, 42.0], [1.37, 5.64, 41.88], [3.19, 1.95, 41.5], [1.37, 3.64, 40.67], [3.19, -0.01, 40.34], [1.37, 7.23, 40.17], [-0.44, 5.32, 40.1], [5.0, 1.26, 39.74], [-0.44, 3.0, 39.47], [1.38, 5.51, 38.66], [-0.43, 7.22, 38.42], [1.38, 3.18, 38.08], [3.19, 1.22, 37.99], [1.37, 8.47, 37.72], [-0.43, 4.83, 37.48], [1.4, 6.49, 36.54], [-0.44, 2.81, 36.37], [5.01, 1.48, 36.14], [-0.51, 8.15, 36.07], [1.32, 4.11, 35.75], [-0.45, 5.78, 35.36], [1.38, 8.2, 34.73], [3.33, 1.39, 34.35], [1.38, 5.87, 33.88], [-0.32, 3.97, 33.75], [5.03, 2.9, 33.79], [-0.53, 7.43, 33.72]], "largest_force_eV_per_A": 0.07}, "notes_on_the_results": {"warnings": ["Ba₄As₂O's bare levels, and so the dipole, are those of its partly filled plane, and may be far from a real surface's. So may the line-up, where the crystals hardly bond.", "The joined cell has rearranged, moving an atom of As in Ba₄As₂O by 2.1 Å, and another search could end elsewhere."]}, "run_times": ["structure search with the learned potential PET-MAD and D3 (121 atoms): 307 s on 16 vCPUs (AMD EPYC).", "r²SCAN+rVV10 potentials and edges of a bulk crystal in our DFT code (7 atoms): 6 s on 16 vCPUs (AMD EPYC).", "HSE06 band edges of a bulk crystal in our DFT code (7 atoms): 10 s on 16 vCPUs (AMD EPYC).", "r²SCAN+rVV10 relaxation of a slab in our DFT code, 7 runs (49 to 121 atoms): 48 to 1,849 s each on 16 vCPUs (AMD EPYC, Intel Xeon).", "r²SCAN+rVV10 single point of a slab in our DFT code, 7 runs (49 to 121 atoms): 67 to 1,055 s each on 16 vCPUs (AMD EPYC, Intel Xeon)."]}